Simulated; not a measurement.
{"formula": "RbAt", "space_group": "Fm-3m", "property": "Bader charges", "method": {"name": "r²SCAN+rVV10, with Bader's analysis of the density", "program": "our DFT code", "known_error": "In our tests on over 100 crystals, our DFT code's and VASP's mean charges of an element differed by 0.01 e in the median, and by about 0.3 e at most, in perchlorates, where our DFT code's match a calculation with all the electrons."}, "notes": ["A Bader charge is not an oxidation state: in a salt it's usually smaller, and in an alloy it also counts how the atoms share the space.", "Our own script averages the atoms' charges, and gives any maximum of the density on a bond between two like atoms of a non-metal or metalloid to those atoms.", "The values leave out spin–orbit coupling.", "The remaining notes are on the crystal's structure and ground state.", "Nearly all the compounds of At from which the hull is built are copies of like elements' compounds, so a missing competing phase is likelier than usual.", "Spin–orbit coupling, left out unless a result names it, is strong in At. In our r²SCAN tests it raised four astatides' formation energies by 0.2 eV per At atom, lowered KAtF₄'s by as much, and narrowed the astatides' gaps by up to 0.9 eV.", "The gap in r²SCAN+rVV10 is typically 20 to 30% too narrow, by our tests.", "With spin–orbit coupling a gap in r²SCAN+rVV10 is usually too narrow, so it needn't be nearer the real one than the gap without."], "values": {"mean_charges_e": {"Rb": 0.81, "At": -0.81}, "mean_basin_volumes_Å3": {"Rb": 31.4, "At": 71.2}}, "structure": {"cell": {"a": 7.469}, "sites": [["Rb", "4a", 0, 0, 0], ["At", "4b", 0.5, 0.5, 0.5]], "relaxed_in": "r²SCAN+rVV10", "starting_structure": "a guess, made by putting other elements into another crystal's structure, with its cell estimated from like compounds, by learned potentials and a fit to DFT's volumes"}, "ground_state": {"method": "r²SCAN+rVV10", "program": "our DFT code", "energy_above_hull_meV_per_atom": 0, "magnetic_order": "none"}, "run_times": {"this_property": ["Our DFT code, r²SCAN+rVV10 single point with Bader charges (2 atoms, 7×7×7 k-mesh): 8 s on 4 vCPUs (Intel Xeon)."]}}